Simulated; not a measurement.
{"formula": "Mg5Al2Sb6", "space_group": "Pbam", "property": "Bader charges", "method": {"name": "r²SCAN+rVV10, with Bader's analysis of the density", "program": "our DFT code", "known_error": "In our tests on over 100 crystals, our DFT code's and VASP's mean charges of an element differed by 0.01 e in the median, and by about 0.3 e at most, in perchlorates, where our DFT code's match a calculation with all the electrons."}, "notes": ["Sites are numbered by element in the order of the structure's list, and are given only where an element's atoms differ by 0.05 e or more.", "A Bader charge is not an oxidation state: in a salt it's usually smaller, and in an alloy it also counts how the atoms share the space.", "Our own script averages the atoms' charges, and gives any maximum of the density on a bond between two like atoms of a non-metal or metalloid to those atoms.", "Electrons between the atoms, as in an electride, count as an atom's unless the density has a maximum there.", "The values leave out spin–orbit coupling."], "values": {"mean_charges_e": {"Mg": 1.59, "Al": 1.73, "Sb": -1.9}, "charges_of_unlike_sites_e": {"Sb1": -2.1, "Sb2": -1.5, "Sb3": -2.1}, "mean_basin_volumes_Å3": {"Mg": 7.4, "Al": 10.1, "Sb": 46.0}}, "structure": {"cell": {"a": 11.559, "b": 13.298, "c": 4.333}, "sites": [["Mg", "2a", 0, 0, 0], ["Mg", "4g", 0.1171, 0.2475, 0], ["Mg", "4g", 0.2118, 0.4822, 0], ["Al", "4h", 0.1359, 0.7011, 0.5], ["Sb", "4g", 0.1315, 0.8165, 0], ["Sb", "4h", 0.0619, 0.4072, 0.5], ["Sb", "4h", 0.1644, 0.0971, 0.5]], "relaxed_in": "r²SCAN+rVV10", "starting_structure": "a guess, made by putting other elements into another crystal's structure, and relaxing or resizing it with learned potentials"}, "ground_state": {"method": "r²SCAN+rVV10", "program": "our DFT code", "energy_above_hull_meV_per_atom": 83, "magnetic_order": "none"}, "run_times": {"this_property": ["Our DFT code, r²SCAN+rVV10 single point with Bader charges (26 atoms, 144 k-points): 67 s on 16 vCPUs (Intel Xeon)."]}}